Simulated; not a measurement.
{"interface": "Ir(111) under a silica sheet that faces it with 4 Si–H groups", "model": "One (111) layer of cristobalite, Si8O12 in a cell, with four methyl groups on its far side, stands for a low-k film. It takes the lattice of a slab of four metal layers, of which two are held. A real film is amorphous, porous and thicker, and a deposited metal can react with it.", "method": "Plane-wave PAW calculations in the DFT code, at 0 K and with no zero-point energy, in a cell 30 Å high with a dipole correction, and a smooth cutoff centred on 570 eV. The structures were relaxed in r²SCAN+rVV10, with 3×3 k-points and 0.25 eV of Gaussian smearing.", "no_result": "The sheet reacted with the metal in all 5 relaxations, so no work of adhesion of a whole sheet is given. That doesn't mean that it sticks poorly. They began from random placings of the whole sheet near the metal, which the learned potential PET-MAD and D3 relaxed first, unless that broke them all.", "lowest_end": {"bonds_broken": {"Si–H": 4}, "shortest_distance_to_the_metal_A": {"C": 5.12, "H": 1.72, "O": 2.35, "Si": 2.34}, "structure": {"about": "Relaxed in r²SCAN+rVV10, in Å.", "cell": [[9.488, 2.348, 0.0], [-6.777, 7.043, 0.0], [0.0, 0.0, 30.0]], "atoms": ["Ir -0.000 0.000 7.500", "Ir 1.355 -0.783 9.713", "Ir 2.717 -1.566 11.886", "Ir 4.062 -2.353 14.045", "Ir -1.355 2.348 7.500", "Ir -0.000 1.565 9.713", "Ir 1.360 0.781 11.884", "Ir 2.745 0.025 14.312", "Ir -2.711 4.695 7.500", "Ir -1.355 3.913 9.713", "Ir -0.006 3.135 11.897", "Ir 1.381 2.360 14.048", "Ir -4.066 7.043 7.500", "Ir -2.711 6.261 9.713", "Ir -1.358 5.479 11.885", "Ir -0.002 4.649 14.280", "Ir 1.355 2.348 7.500", "Ir 2.711 1.565 9.713", "Ir 4.064 0.784 11.884", "Ir 5.401 -0.029 14.072", "Ir -0.000 4.695 7.500", "Ir 1.355 3.913 9.713", "Ir 2.720 3.126 11.865", "Ir 4.023 2.344 14.064", "Ir -1.355 7.043 7.500", "Ir -0.000 6.261 9.713", "Ir 1.353 5.482 11.899", "Ir 2.717 4.673 14.040", "Ir 4.066 2.348 7.500", "Ir 5.422 1.565 9.713", "Ir 6.772 0.784 11.904", "Ir 8.173 -0.021 14.079", "Ir 2.711 4.695 7.500", "Ir 4.066 3.913 9.713", "Ir 5.425 3.126 11.907", "Ir 6.875 2.335 14.334", "Ir 1.355 7.043 7.500", "Ir 2.711 6.261 9.713", "Ir 4.074 5.472 11.884", "Ir 5.379 4.735 14.270", "Ir 6.777 2.348 7.500", "Ir 8.133 1.565 9.713", "Ir 9.487 0.782 11.897", "Ir 10.859 -0.024 14.058", "Ir 5.422 4.695 7.500", "Ir 6.777 3.913 9.713", "Ir 8.125 3.133 11.891", "Ir 9.507 2.365 14.055", "Ir 4.066 7.043 7.500", "Ir 5.422 6.261 9.713", "Ir 6.776 5.471 11.893", "Ir 8.154 4.709 14.058", "Si 4.827 4.951 16.543", "Si 5.085 2.166 17.911", "O 4.490 3.518 17.248", "O 3.522 5.894 16.853", "O 6.045 5.592 17.424", "H 6.572 3.856 15.242", "C 4.724 2.135 19.715", "H 5.148 3.011 20.212", "H 3.644 2.139 19.879", "H 5.138 1.242 20.189", "Si 7.716 1.771 16.445", "Si 8.810 -0.941 17.437", "O 8.035 0.129 16.425", "O 6.703 2.085 17.682", "O 9.151 2.369 16.942", "H 5.468 1.597 15.087", "C 8.867 -0.269 19.147", "H 9.263 -1.025 19.829", "H 9.519 0.605 19.188", "H 7.874 0.023 19.495", "Si -0.131 4.189 16.572", "Si 0.358 1.314 17.650", "O -0.306 2.619 16.962", "O -1.399 4.933 17.283", "O 1.197 4.717 17.378", "H -0.541 5.968 15.247", "C 0.062 1.335 19.468", "H 0.430 2.270 19.898", "H -1.008 1.258 19.677", "H 0.571 0.510 19.970", "Si 3.049 0.258 16.629", "Si 3.903 -2.359 17.916", "O 2.906 -1.185 17.392", "O 1.938 1.246 17.321", "O 4.472 0.873 17.147", "H 1.433 -0.808 15.128", "C 3.994 -2.337 19.758", "H 4.633 -3.142 20.126", "H 4.405 -1.389 20.113", "H 3.003 -2.462 20.198"]}}, "run_times": ["r²SCAN+rVV10 relaxation of a bulk crystal, in the DFT code (4 atoms): 14 s on 8 vCPUs (AMD EPYC).", "r²SCAN+rVV10 relaxation, in the DFT code, 6 runs (52 to 92 atoms): 64 to 590 s each on 16 vCPUs (AMD EPYC).", "relaxations with the learned potential PET-MAD and D3, and not DFT (92 atoms): 628 s on 16 vCPUs (AMD EPYC)."]}